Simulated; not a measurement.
{"material": "Fm-3m NdN(100) on Pm-3m Sr₃BiN(100)", "family": "junctions of semiconductors and insulators", "design": {"substrate": "Sr3BiN", "film": "NdN", "fit": 1}, "method": "One abrupt interface between two stoichiometric slabs in vacuum, at 0 K, with the film strained to the substrate. Indices are on the axes of each space group's standard setting. Each crystal was relaxed beforehand in r²SCAN+rVV10 in VASP. The learned potential PET-MAD ranked its faces and endings, and with D3 chose the arrangement, and but for magnetic metals and some other magnets set the film's thinning and inner displacements and each slab's far face, which DFT holds as they are. r²SCAN+rVV10 in our DFT code (PAW, 480 eV, dipole correction) relaxed up to 6 Å on each side of the interface, and the same atoms of each slab alone, for up to three pairs of endings. The values are those of the pair with the highest work of separation less the cost of its two cuts, which is the potential's less what the bare slabs gain in DFT. Band edges are those of the unstrained bulk crystals in HSE06, plus any spin–orbit shift, lined up by the atoms' potentials in each slab's middle, and followed to the interface along any field there. The spin–orbit shifts of Sr₃BiN and NdN are HSE06's own, on that build. They're how far the whole zone's edges move, against the mean potential, when the coupling is turned on.", "check_against_measurements": {"summary": "The valence offsets were compared with published measurements on 103 pairs, whatever face was measured, and the conduction offsets on 40, many of them derived from measured gaps. They were 0.91 and 0.93 eV off (root mean square). Half of the valence offsets were within 0.38 eV, but 19 missed by over 1 eV, and the worst by 3.9 eV. Sorted afterwards, those with a face that is said to be made neutral by a partly filled plane, or with a warning of a field, did no better than predicting no change, and those with a gap of over 6 eV were about 1.2 eV off. The work and the dipole are unchecked. About a fifth of the library was added after this comparison: most of its magnets, ordered alloys and semimetals, every crystal of over 24 atoms, and those with Pr, Nd or a noble gas.", "properties": {"valence offset": {"bar": "missed, with a mean error in a change of 0.92 eV, against a bar of 0.35 and 1.76 for predicting no change", "least_change_taken_as_resolved": "0.95 eV"}, "conduction offset": {"bar": "missed, with a mean error in a change of 0.70 eV, against a bar of 0.35 and 1.42 for predicting no change", "least_change_taken_as_resolved": "0.95 eV"}}}, "known_limit": "Our DFT code often warns that a k-mesh, which is shifted off Γ, lacks the crystal's symmetry. For 107 bulk crystals with that warning, the HSE06 gaps were within 0.1 eV of VASP's. Its effect on the slabs is untested.", "warnings": ["The 4f electrons of Nd are held in the core, as for a trivalent atom, by pslibrary's PAW files with an added f projector that was set by agreement with VASP.", "In real NdN, 4f levels can lie inside this gap, which may then be narrower, and neither code has them.", "Nothing tests how far the two crystals would react in time, or whether this interface could be grown. Other faces, endings or oxygen contents can give very different values."], "caution": "Some of these results are doubtful; see the notes after them.", "substrate": {"formula": "Sr3BiN", "space_group": "Pm-3m", "lattice_lengths_A": [5.209, 5.209, 5.209], "face": "(100)", "cells_in_the_ending": 2, "outer_planes_before_relaxing": "Sr₂N, Sr₂Bi₂ at 2.6 Å", "on_the_relaxed_bare_face": "each element's outermost atom lies at a depth of 0.0 Å for Sr, 0.1 Å for N and 2.4 Å for Bi", "hse06_gap_eV": 0.58, "r2scan_rvv10_gap_without_spin_orbit_coupling_eV": 0.55, "spin_orbit_coupling_included": true, "bare_ionisation_energy_eV": 2.07, "bare_electron_affinity_eV": 1.5}, "film": {"formula": "NdN", "space_group": "Fm-3m", "lattice_lengths_A": [5.144, 5.144, 5.144], "face": "(100)", "cells_in_the_ending": 1, "outer_planes_before_relaxing": "NdN, NdN at 2.6 Å", "on_the_relaxed_bare_face": "each element's outermost atom lies at a depth of 0.0 Å for Nd and 0.1 Å for N", "note": "The lattice lengths are the unstrained crystal's, and the bare levels the strained film's.", "hse06_gap_eV": 0.53, "r2scan_rvv10_gap_without_spin_orbit_coupling_eV": 0.09, "spin_orbit_coupling_included": true, "bare_ionisation_energy_eV": 3.87, "bare_electron_affinity_eV": 3.35}, "fit": "4 cells of NdN(100) on 2 of Sr₃BiN(100), with [001] along [001], in 54.3 Å² and 122 atoms; the film is strained by +1.3% and +1.3% in the plane and −0.5% along its normal", "values": {"valence_offset_eV": null, "conduction_offset_eV": null, "work_of_separation_J_per_m2": 1.02, "shortest_distance_across_A": 2.36, "interface_dipole_eV": null, "alignment": null}, "standard_errors": {"valence_offset_eV": null, "conduction_offset_eV": null, "interface_dipole_eV": null}, "definitions": {"valence_offset_eV": "The film's valence edge less the substrate's.", "conduction_offset_eV": "The film's conduction edge less the substrate's.", "work_of_separation_J_per_m2": "The energy to part the interface into two relaxed slabs, with the film still strained.", "shortest_distance_across_A": "The shortest distance between an atom of the substrate and one of the film.", "interface_dipole_eV": "How far joining raises the film's levels against the substrate's, from where a common vacuum level puts them.", "standard_errors": "Rough allowances for tied endings, a field in a slab, charge in r²SCAN's bands or a semimetal's gap on the k-mesh. They aren't statistical, and leave out the method's own error."}, "search": ["the learned potential PET-MAD, with D3's dispersion, relaxed 32 placings, and has a work of separation of 0.94 J/m² for this one", "Sr₃BiN(100) is made neutral by a partly filled outer plane, and ends, before relaxing and in 2 cells of its face, in Sr₂N, Sr₂Bi₂ at 2.6 Å", "NdN ends, before relaxing and in one cell of its face, in NdN, NdN at 2.6 Å", "the potential has no spin, and was given La in place of Nd"], "other_endings": [], "bonding": "shortest distance across 2.36 Å (Nd–N, the film's atom first); contacts within 1.17 times their covalent radii and 0.7 Å of both atoms' shortest: Nd–N 1.8 per nm² at 2.36 Å, N–Sr 3.7 per nm² at 2.63–2.64 Å", "structure": {"cell_A": [[0.0, 5.209, 0.0], [-10.418, 0.0, 0.0], [0.0, 0.0, 64.0]], "symbols": "Sr Sr N Sr Bi Sr Bi Sr Sr N Sr Sr N Sr Bi Sr Bi Sr Sr N Sr Sr N Sr Bi Sr Bi Sr Sr N Sr Sr N Sr Bi Sr Bi Sr Sr N Sr Sr N Sr Bi Sr Bi Sr Sr N Nd N Nd N Nd N Nd N Nd N Nd N Nd N Nd N Nd N Nd N Nd N Nd N Nd N Nd N Nd N Nd N Nd N Nd N Nd N Nd N Nd N Nd N Nd N Nd N Nd N Nd N Nd N Nd N Nd N Nd N Nd N Nd N Nd N Nd N Nd N Nd N", "substrate_atoms": 50, "positions_from_the_learned_potential_A": [[-0.29, 2.61, 7.65], [-3.16, 0.0, 7.53], [-2.52, 2.59, 7.62], [-2.96, 2.6, 10.06], [-10.41, 5.21, 9.98], [-7.6, 2.6, 10.14], [-5.25, 5.21, 10.3], [-0.03, 2.6, 12.56], [-2.58, 0.0, 12.66], [-2.6, 2.6, 12.73], [-5.19, 2.6, 12.79], [-7.84, 0.0, 12.67], [-7.81, 2.6, 12.6], [-2.6, 2.6, 15.28], [0.0, 0.0, 15.28], [-7.81, 2.6, 15.28], [-5.21, 0.0, 15.28], [0.0, 2.6, 17.88], [-2.6, 0.0, 17.88], [-2.6, 2.6, 17.88], [-5.21, 2.6, 17.88], [-7.81, 0.0, 17.88], [-7.81, 2.6, 17.88], [-2.6, 2.6, 20.49], [0.0, 0.0, 20.49], [-7.81, 2.6, 20.49], [-5.21, 0.0, 20.49], [0.0, 2.6, 23.09], [-2.6, 0.0, 23.09], [-2.6, 2.6, 23.09], [-5.21, 2.6, 23.09], [-7.81, 0.0, 23.09], [-7.81, 2.6, 23.09], [-2.6, 2.6, 25.7], [0.0, 0.0, 25.7], [-7.81, 2.6, 25.7], [-5.21, 0.0, 25.7], [-10.41, 2.61, 28.17], [-2.63, 0.0, 28.31], [-2.59, 2.61, 28.37], [-5.23, 2.6, 28.42], [-7.79, 0.0, 28.31], [-7.82, 2.61, 28.26], [-2.37, 2.61, 30.81], [-0.06, 0.0, 30.77], [-8.17, 2.61, 30.87], [-5.15, 0.0, 30.98], [-5.3, 2.61, 33.2], [-8.05, 0.01, 33.17], [-7.6, 2.6, 33.31], [-8.0, 2.62, 56.47], [-8.0, 0.01, 56.36], [-8.0, 0.01, 53.91], [-8.0, 2.62, 54.0], [-8.0, 2.61, 51.27], [-8.0, 0.01, 51.27], [-8.0, 0.01, 48.71], [-8.0, 2.61, 48.71], [-8.0, 2.61, 46.15], [-8.0, 0.01, 46.15], [-8.0, 0.01, 43.59], [-8.0, 2.61, 43.59], [-8.0, 2.61, 41.03], [-8.0, 0.01, 41.03], [-8.03, 0.0, 38.34], [-7.96, 2.63, 38.45], [-8.07, 2.61, 35.62], [-8.09, 0.01, 35.76], [-2.79, 2.62, 56.47], [-2.79, 0.01, 56.36], [-2.79, 0.01, 53.91], [-2.79, 2.62, 54.0], [-2.79, 2.61, 51.27], [-2.79, 0.01, 51.27], [-2.79, 0.01, 48.71], [-2.79, 2.61, 48.71], [-2.79, 2.61, 46.15], [-2.79, 0.01, 46.15], [-2.79, 0.01, 43.59], [-2.79, 2.61, 43.59], [-2.79, 2.61, 41.03], [-2.79, 0.01, 41.03], [-2.78, 0.01, 38.44], [-2.79, 2.62, 38.37], [-2.74, 2.61, 35.91], [-2.82, 0.02, 35.97], [-0.19, 0.01, 56.47], [-0.18, 2.61, 56.36], [-0.19, 2.61, 53.91], [-0.19, 0.01, 54.0], [-0.19, 0.01, 51.27], [-0.19, 2.61, 51.27], [-0.19, 2.61, 48.71], [-0.19, 0.01, 48.71], [-0.19, 0.01, 46.15], [-0.19, 2.61, 46.15], [-0.19, 2.61, 43.59], [-0.19, 0.01, 43.59], [-0.19, 0.01, 41.03], [-0.19, 2.61, 41.03], [-0.13, 2.61, 38.4], [-0.19, 0.01, 38.28], [-0.27, 0.01, 35.79], [-0.24, 2.6, 35.97], [-5.4, 0.01, 56.47], [-5.39, 2.61, 56.36], [-5.39, 2.61, 53.91], [-5.4, 0.01, 54.0], [-5.4, 0.01, 51.27], [-5.4, 2.61, 51.27], [-5.4, 2.61, 48.71], [-5.4, 0.01, 48.71], [-5.4, 0.01, 46.15], [-5.4, 2.61, 46.15], [-5.4, 2.61, 43.59], [-5.4, 0.01, 43.59], [-5.4, 0.01, 41.03], [-5.4, 2.61, 41.03], [-5.44, 2.61, 38.38], [-5.41, 0.02, 38.26], [-5.34, 0.01, 35.86], [-5.26, 2.62, 35.78]], "relaxed_positions_A": [[-0.29, 2.61, 7.65], [-3.16, 0.0, 7.53], [-2.52, 2.59, 7.62], [-2.96, 2.6, 10.06], [-10.41, 5.21, 9.98], [-7.6, 2.6, 10.14], [-5.25, 5.21, 10.3], [-0.03, 2.6, 12.56], [-2.58, 0.0, 12.66], [-2.6, 2.6, 12.73], [-5.19, 2.6, 12.79], [-7.84, 0.0, 12.67], [-7.81, 2.6, 12.6], [-2.6, 2.6, 15.28], [0.0, 0.0, 15.28], [-7.81, 2.6, 15.28], [-5.21, 0.0, 15.28], [0.0, 2.6, 17.88], [-2.6, 0.0, 17.88], [-2.6, 2.6, 17.88], [-5.21, 2.6, 17.88], [-7.81, 0.0, 17.88], [-7.81, 2.6, 17.88], [-2.6, 2.6, 20.49], [0.0, 0.0, 20.49], [-7.81, 2.6, 20.49], [-5.21, 0.0, 20.49], [0.0, 2.6, 23.09], [-2.6, 0.0, 23.09], [-2.6, 2.6, 23.09], [-5.21, 2.6, 23.09], [-7.81, 0.0, 23.09], [-7.81, 2.6, 23.09], [-2.6, 2.6, 25.7], [0.0, 0.0, 25.7], [-7.81, 2.6, 25.7], [-5.21, 0.0, 25.7], [-10.41, 2.61, 28.17], [-2.62, 0.0, 28.3], [-2.59, 2.61, 28.37], [-5.23, 2.61, 28.42], [-7.79, 0.0, 28.29], [-7.81, 2.61, 28.28], [-2.36, 2.61, 30.81], [-0.04, 0.0, 30.67], [-8.15, 2.61, 30.86], [-5.17, 0.0, 30.95], [-5.33, 2.61, 33.24], [-8.12, 0.0, 33.22], [-7.63, 2.61, 33.36], [-8.0, 2.61, 56.41], [-7.99, 0.0, 56.3], [-8.0, 0.01, 53.85], [-8.0, 2.62, 53.94], [-8.0, 2.61, 51.21], [-8.0, 0.01, 51.21], [-8.0, 0.01, 48.65], [-8.0, 2.61, 48.65], [-8.0, 2.61, 46.09], [-8.0, 0.01, 46.09], [-8.0, 0.01, 43.53], [-8.0, 2.61, 43.53], [-8.0, 2.61, 40.97], [-8.0, 0.01, 40.97], [-8.01, 0.0, 38.35], [-7.95, 2.61, 38.46], [-8.09, 2.61, 35.67], [-8.12, 0.01, 35.85], [-2.79, 2.61, 56.41], [-2.79, 0.0, 56.3], [-2.79, 0.01, 53.85], [-2.79, 2.62, 53.94], [-2.79, 2.61, 51.21], [-2.79, 0.01, 51.21], [-2.79, 0.01, 48.65], [-2.79, 2.61, 48.65], [-2.79, 2.61, 46.09], [-2.79, 0.01, 46.09], [-2.79, 0.01, 43.53], [-2.79, 2.61, 43.53], [-2.79, 2.61, 40.97], [-2.79, 0.01, 40.97], [-2.78, 0.01, 38.45], [-2.77, 2.61, 38.4], [-2.74, 2.61, 36.0], [-2.83, 0.01, 36.06], [-0.18, 0.01, 56.41], [-0.18, 2.61, 56.3], [-0.18, 2.61, 53.85], [-0.19, 0.01, 53.94], [-0.18, 0.01, 51.21], [-0.18, 2.61, 51.21], [-0.18, 2.61, 48.65], [-0.18, 0.01, 48.65], [-0.18, 0.01, 46.09], [-0.18, 2.61, 46.09], [-0.18, 2.61, 43.53], [-0.18, 0.01, 43.53], [-0.18, 0.01, 40.97], [-0.18, 2.61, 40.97], [-0.13, 2.61, 38.41], [-0.18, 0.01, 38.35], [-0.26, 0.01, 35.94], [-0.24, 2.61, 36.03], [-5.39, 0.01, 56.41], [-5.39, 2.61, 56.3], [-5.39, 2.61, 53.85], [-5.39, 0.01, 53.94], [-5.39, 0.01, 51.21], [-5.39, 2.61, 51.21], [-5.39, 2.61, 48.65], [-5.39, 0.01, 48.65], [-5.39, 0.01, 46.09], [-5.39, 2.61, 46.09], [-5.39, 2.61, 43.53], [-5.39, 0.01, 43.53], [-5.39, 0.01, 40.97], [-5.39, 2.61, 40.97], [-5.46, 2.61, 38.38], [-5.41, 0.01, 38.31], [-5.31, 0.01, 35.96], [-5.26, 2.61, 35.88]], "largest_force_eV_per_A": 0.037}, "notes_on_the_results": {"warnings": ["Sr₃BiN's bare levels, and so the dipole, are those of its partly filled plane, and may be far from a real surface's. So may the line-up, where the crystals hardly bond.", "The comparison with measurements had no search of the whole zone, and took every spin–orbit shift from r²SCAN, so it doesn't test how the edges of Sr₃BiN and NdN are found here."], "why_null": "Values of valence_offset_eV, conduction_offset_eV, interface_dipole_eV and alignment that aren't known to be sound are left out."}, "run_times": ["structure search with the learned potential PET-MAD and D3 (122 atoms): 224 s on 16 vCPUs (AMD EPYC).", "r²SCAN+rVV10 potentials and edges of a bulk crystal in our DFT code, 2 runs (2 to 5 atoms): 5 to 6 s each on 16 vCPUs (AMD EPYC, Intel Xeon).", "HSE06 band edges of a bulk crystal in our DFT code (5 atoms): 6 s on 16 vCPUs (AMD EPYC).", "HSE06 band edges of a bulk crystal in our DFT code (2 atoms): 11 s on 16 vCPUs (Intel Xeon).", "r²SCAN+rVV10 relaxation of a slab in our DFT code, 3 runs (50 to 122 atoms): 48 to 584 s each on 16 vCPUs (AMD EPYC, Intel Xeon).", "r²SCAN+rVV10 single point of a slab in our DFT code, 3 runs (50 to 122 atoms): 14 to 356 s each on 16 vCPUs (AMD EPYC, Intel Xeon).", "HSE06 band edges of Sr₃BiN, at listed points and over the zone, in our DFT code (5 atoms): 8 s on 16 vCPUs (AMD EPYC).", "HSE06 band edges of Sr₃BiN over the zone, without and with spin–orbit coupling, each started from r²SCAN, in our DFT code (5 atoms): 65 s on 16 vCPUs (Intel Xeon).", "HSE06 band edges of NdN, at listed points and over the zone, in our DFT code (2 atoms): 11 s on 16 vCPUs (AMD EPYC).", "HSE06 band edges of NdN over the zone, without and with spin–orbit coupling, each started from r²SCAN, in our DFT code (2 atoms): 56 s on 16 vCPUs (Intel Xeon)."]}